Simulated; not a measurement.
{"title": "Ordered monolayers of R–OH (R = phenyl) on bare NiAl(110)", "method": "Plane-wave PAW DFT in VASP 6.6.1, at 0 K with no vibrations. rev-vdW-DF2 relaxed the structures, and r²SCAN+rVV10, optB88-vdW and BEEF-vdW are single points on those. The three vdW-DFs use VASP's recommended PAW datasets at 500 eV, and r²SCAN+rVV10 harder ones at 600 eV. The single points have real-space projectors, a dipole correction and on a metal a finer mesh of k-points than the relaxations. Smearing is Gaussian, of 0.15 eV on a metal and otherwise 0.03, and energies are extrapolated to none. At each density, rigid molecules with extended chains were packed from random starts, the learned potential PET-MAD-S with D3 relaxed and varied the best of those, and DFT relaxed the lowest few. The free molecule is the lowest of up to four conformers, with its chain extended. Further searches started with a ring lying flat on the face, and at each density also with an upright molecule beside it. That one was free to leave the face.", "known_errors": "This kind of calculation missed our marks against measured monolayers, each of which was compared at its measured density, or else at the one with the lowest energy per molecule. For 33 layers the change of work function was off by 0.5 to 0.6 eV (69 to 87%, by the functional), mostly too negative, which is about as poor as guessing one value. Only 8 of those were measured from a clean face, and there rev-vdW-DF2 was off by 0.4 eV (56%). The tilts of 22 were off by 23° (109%), mostly too large. The thicknesses of 13 were off by 18%, and the densities of 18 by 19%, both mostly too small. The energies are unchecked. A second, harder search of 55 random layers found a packing over 0.1 eV lower for 3 of them, by up to 0.3 eV (16%). It moved their changes of work function, which depend strongly on the packing, by about 0.14 eV (12%) on average, and by up to 1.6 eV. Finer k-points moved 16 layers' energies by at most 0.02 eV (0.3% on average). The layer is a perfect crystal with at most three molecules in its cell, on a flat face. So small a cell can space the heads unevenly, which overstates a layer's crowding. A real layer has disordered chains, domains and pinholes, and may rebuild the face, as thiolates do on Cu, Ag and Au by binding adatoms. The search started from the stated form of the head, with acidic protons free to move, so another form may be lower. No barrier to forming the layer, or to its falling apart, was calculated. The energies leave out the entropy that a gas loses on binding, and any solvent, so they don't by themselves say which density forms. ", "face": {"name": "bare NiAl(110)", "made": "The slab was cut from the bulk crystal, with 4 atomic layers. The lowest 2 are held at the bulk's places. It keeps the lattice constants of r²SCAN+rVV10, and was relaxed again in each layer's own cell."}, "molecule": {"formula": "C₆H₆O", "smiles": "Oc1ccccc1", "R": "phenyl"}, "equation": "R–OH → RO* + ½ H₂", "notation": "* marks what is on the face, and a negative energy is downhill from the clean face and the gas. A tilt is from the face's normal, and the thickness runs from the clean face's highest atom to each molecule's highest, both other than H, and is averaged over the cell's molecules. The change of work function is that of the vacuum level over the face, against that under the slab.", "layers": [{"molecules_per_nm²": 4.33, "area_per_molecule_Å²": 23.1, "molecules_in_the_cell": 2, "k_points": "7×5", "energy_of_the_equation_per_molecule_eV": {"rev-vdW-DF2": -1.19, "r²SCAN+rVV10": -1.15, "optB88-vdW": -1.41, "BEEF-vdW": -0.96}, "energy_per_area_in_rev-vdW-DF2_eV_per_nm²": -5.1, "change_of_work_function_eV": {"rev-vdW-DF2": -1.35, "r²SCAN+rVV10": -1.45, "optB88-vdW": -1.35, "BEEF-vdW": -1.27}, "work_function_of_the_clean_slab_eV": {"rev-vdW-DF2": 4.92, "r²SCAN+rVV10": 4.86, "optB88-vdW": 4.88, "BEEF-vdW": 4.89}, "tilt_of_each_tail_degrees": [14, 15], "thickness_Å": 5.5, "each_molecule's_bonds_to_the_face_Å": ["O–Al 1.95, O–Al 1.98", "O–Al 1.95, O–Al 1.98"], "packings_relaxed_with_the_potential": 61, "DFT's_other_packings_above_it_eV_per_molecule": [0.0, 0.14]}, {"molecules_per_nm²": 3.46, "area_per_molecule_Å²": 28.9, "molecules_in_the_cell": 2, "k_points": "5×6", "energy_of_the_equation_per_molecule_eV": {"rev-vdW-DF2": -1.11, "r²SCAN+rVV10": -1.05, "optB88-vdW": -1.32, "BEEF-vdW": -0.92}, "energy_per_area_in_rev-vdW-DF2_eV_per_nm²": -3.8, "change_of_work_function_eV": {"rev-vdW-DF2": -1.16, "r²SCAN+rVV10": -1.23, "optB88-vdW": -1.13, "BEEF-vdW": -1.07}, "work_function_of_the_clean_slab_eV": {"rev-vdW-DF2": 4.89, "r²SCAN+rVV10": 4.86, "optB88-vdW": 4.88, "BEEF-vdW": 4.89}, "tilt_of_each_tail_degrees": [20, 18], "thickness_Å": 5.5, "each_molecule's_bonds_to_the_face_Å": ["O–Al 1.94, O–Al 1.97", "O–Al 1.94, O–Al 1.97"], "packings_relaxed_with_the_potential": 62, "DFT's_other_packings_above_it_eV_per_molecule": [0.02, 0.16, 0.19]}], "between_the_densities": {"molecules_per_nm²_with_the_lowest_energy_per_molecule": {"rev-vdW-DF2": 4.33, "r²SCAN+rVV10": 4.33, "optB88-vdW": 4.33, "BEEF-vdW": 4.33}, "one_density_is_within_0.05_eV_of_the_lowest_in_every_method": true, "energy_of_each_added_molecule_eV": {"from 3.46 to 4.33 per nm²": {"rev-vdW-DF2": -1.5, "r²SCAN+rVV10": -1.5, "optB88-vdW": -1.8, "BEEF-vdW": -1.1}}, "note": "An added molecule's energy is a small difference between two layers, which magnifies their errors several times."}, "structure_of_one_layer": {"molecules_per_nm²": 4.33, "cell_Å": [[5.715, 0.0, 0.0], [0.0, 8.082, 0.0], [0.0, 0.0, 30.0]], "atoms_Å": ["Ni 2.86 6.06 1.00 held", "Al 4.29 0.00 1.00 held", "Ni 2.86 0.00 3.02 held", "Al 4.29 2.02 3.02 held", "Ni 2.86 2.02 4.99", "Al 4.29 4.04 5.03", "Ni 2.88 3.96 6.92", "Al 4.28 6.05 7.31", "Ni 2.86 2.02 1.00 held", "Al 4.29 4.04 1.00 held", "Ni 2.86 4.04 3.02 held", "Al 4.29 6.06 3.02 held", "Ni 2.86 6.06 5.16", "Al 4.28 -0.00 5.03", "Ni 2.88 0.08 6.95", "Al 4.29 2.01 7.31", "Ni 0.00 6.06 1.00 held", "Al 1.43 0.00 1.00 held", "Ni 0.00 0.00 3.02 held", "Al 1.43 2.02 3.02 held", "Ni -0.00 2.02 5.16", "Al 1.43 4.04 5.04", "Ni -0.02 4.12 6.95", "Al 1.42 6.06 7.28", "Ni 0.00 2.02 1.00 held", "Al 1.43 4.04 1.00 held", "Ni 0.00 4.04 3.02 held", "Al 1.43 6.06 3.02 held", "Ni 0.00 6.06 4.99", "Al 1.43 -0.01 5.04", "Ni -0.02 -0.08 6.92", "Al 1.44 2.01 7.27", "O 2.82 6.20 8.63", "C 2.82 6.54 9.98", "C 1.78 7.30 10.51", "C 1.80 7.65 11.86", "C 2.85 7.24 12.68", "C 3.89 6.47 12.13", "C 3.89 6.12 10.78", "H 0.96 7.63 9.85", "H 0.98 8.26 12.26", "H 2.87 7.51 13.73", "H 4.72 6.15 12.76", "H 4.69 5.51 10.36", "O 5.76 2.15 8.63", "C 5.76 2.50 9.98", "C 6.81 3.27 10.50", "C 6.78 3.63 11.84", "C 5.72 3.23 12.66", "C 4.68 2.47 12.13", "C 4.69 2.09 10.79", "H 7.62 3.58 9.84", "H 7.60 4.24 12.24", "H 5.71 3.53 13.72", "H 3.85 2.15 12.76", "H 3.89 1.48 10.37"]}, "run_times": ["rev-vdW-DF2 relaxation of a molecule in VASP, with the learned potential PET-MAD-S choosing the steps (13 atoms): 161 s on 32 vCPUs (AMD EPYC).", "single points of a molecule in VASP, in rev-vdW-DF2, optB88-vdW, BEEF-vdW (13 atoms): 359 s on 32 vCPUs (AMD EPYC).", "single points of a molecule in VASP, in r²SCAN+rVV10 (13 atoms): 249 s on 32 vCPUs (AMD EPYC).", "rev-vdW-DF2 relaxation of a molecule in VASP, with the learned potential PET-MAD-S choosing the steps (2 atoms): 160 s on 8 vCPUs (AMD EPYC).", "single points of a molecule in VASP, in rev-vdW-DF2, optB88-vdW, BEEF-vdW (2 atoms): 206 s on 8 vCPUs (AMD EPYC).", "single points of a molecule in VASP, in r²SCAN+rVV10 (2 atoms): 183 s on 8 vCPUs (AMD EPYC).", "search over packings with the learned potential PET-MAD-S and D3, 6 runs (56 to 64 atoms): 239 to 391 s each on 32 vCPUs (AMD EPYC, Intel Xeon).", "rev-vdW-DF2 relaxation in VASP, with the learned potential PET-MAD-S choosing the steps, 7 runs (56 to 64 atoms): 1,006 to 4,907 s each on 32 vCPUs (AMD EPYC, Intel Xeon).", "rev-vdW-DF2 relaxation in VASP, with the learned potential PET-MAD-S choosing the steps, 5 runs (32 to 40 atoms): 830 to 1,463 s each on 16 vCPUs (AMD EPYC, Intel Xeon).", "single points in VASP, in rev-vdW-DF2, optB88-vdW, BEEF-vdW, 3 runs (56 to 64 atoms): 1,508 to 2,048 s each on 32 vCPUs (AMD EPYC, Intel Xeon).", "single points in VASP, in rev-vdW-DF2, optB88-vdW, BEEF-vdW, 3 runs (32 to 40 atoms): 1,207 to 2,084 s each on 16 vCPUs (AMD EPYC, Intel Xeon).", "single points in VASP, in r²SCAN+rVV10, 4 runs (32 to 64 atoms): 3,293 to 6,427 s each on 32 vCPUs (AMD EPYC, Intel Xeon).", "single points in VASP, in rev-vdW-DF2, with spin, 2 runs (56 to 64 atoms): 458 to 548 s each on 32 vCPUs (AMD EPYC)."]}